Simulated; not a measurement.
{"material": "amorphous Si₅₃Y₃₇Sc₁₀ oxynitride with 15% N", "family": "silicate, aluminate and oxynitride glasses", "design": {"Al": 0, "Mg": 0, "Sr": 0, "La": 0, "Y": 37, "Sc": 10, "Ta": 0, "Ti": 0, "nitrogen": 15}, "nominal_atomic_percent": {"Si": 20.06, "Y": 14.01, "Sc": 3.79, "O": 52.83, "N": 9.32}, "method": "One small cell of this glass, which a learned potential quenched from the melt. r²SCAN in the DFT code relaxed the atoms without spin, in a cell whose volume the potential had set, and HSE06 was run on the result. A gap lies between a cell's highest filled and lowest empty levels at Γ, so tail and defect states count. The formation energy is from the elements' crystals and O₂ and N₂ molecules, with no correction. The quench is many orders of magnitude faster than any real melt's, and the glass has no hydrogen or pores, so a deposited film may be denser or lighter. This composition may crystallise, unmix or lose nitrogen when it is really melted.", "check_against_measurements": "None of these values has been checked against measurements.", "atoms_in_the_cell": {"N": 7, "O": 44, "Sc": 3, "Si": 16, "Y": 12}, "shows_crystalline_order": false, "formation_energy_ev_per_atom": -3.072, "r2scan_gap_ev": 3.744, "hse06_gap_ev": 4.751, "relaxation": {"converged": true, "steps": 10, "energy_change_ev": -0.179, "largest_force_left_ev_per_angstrom": 0.031}, "structure_from_the_learned_potential": {"cubic_cell_side_angstrom": 10.264, "positions_angstrom": {"N": [[7.0, 5.874, 0.981], [1.717, 5.68, 8.046], [4.195, 3.814, 8.075], [6.51, 3.206, 3.182], [5.7, 7.664, 2.882], [0.066, 4.512, 10.051], [10.264, 0.656, 1.755]], "O": [[7.018, 7.471, 8.878], [4.133, 8.735, 5.652], [9.175, 3.853, 7.658], [8.256, 4.112, 5.269], [7.648, 0.633, 0.83], [1.047, 6.736, 2.514], [1.197, 7.352, 5.253], [9.36, 8.882, 4.985], [0.585, 7.244, 9.992], [9.688, 9.735, 9.798], [5.682, 4.942, 5.006], [9.131, 2.135, 9.737], [3.77, 2.98, 3.67], [1.12, 2.541, 8.296], [4.778, 6.602, 9.742], [6.126, 0.09, 4.954], [2.43, 5.412, 0.497], [2.55, 3.936, 6.137], [1.096, 9.818, 6.346], [3.737, 1.242, 5.773], [3.3, 6.433, 3.741], [9.157, 3.032, 2.374], [2.748, 8.909, 1.232], [2.961, 0.951, 0.117], [9.187, 7.046, 7.287], [4.853, 1.022, 2.437], [8.043, 9.374, 7.506], [6.653, 4.816, 8.908], [8.886, 1.682, 6.379], [7.696, 5.801, 3.489], [6.578, 3.045, 6.913], [6.227, 2.311, 9.338], [6.54, 7.458, 6.353], [1.94, 2.859, 1.666], [5.266, 10.13, 7.453], [8.238, 8.127, 2.119], [2.658, 9.0, 8.798], [8.349, 0.803, 3.675], [1.364, 9.375, 3.611], [4.87, 3.393, 1.158], [0.634, 1.82, 4.107], [0.924, 5.027, 4.328], [4.944, 9.39, 10.027], [3.959, 6.206, 6.689]], "Sc": [[5.045, 6.975, 4.87], [4.4, 3.307, 5.491], [8.11, 0.012, 5.565]], "Si": [[8.187, 3.104, 6.549], [9.257, 0.761, 0.419], [7.723, 7.757, 7.39], [10.096, 3.255, 8.98], [1.703, 6.42, 3.964], [7.149, 6.897, 2.337], [4.985, 2.668, 2.63], [0.697, 8.951, 5.001], [9.632, 1.599, 3.054], [3.116, 4.968, 7.349], [7.011, 4.474, 4.163], [1.202, 5.754, 9.683], [6.362, 6.212, 9.759], [3.332, 9.677, 10.147], [4.776, 10.219, 5.891], [5.819, 3.516, 8.342]], "Y": [[3.051, 3.12, 10.122], [6.598, 9.922, 2.686], [7.274, 3.508, 0.965], [3.849, 6.977, 1.55], [2.336, 0.911, 2.488], [6.647, 0.16, 9.098], [0.126, 8.515, 1.615], [4.467, 7.984, 7.895], [0.622, 4.384, 2.095], [0.451, 8.62, 8.26], [1.492, 1.777, 6.181], [0.131, 5.465, 6.35]]}}, "structure_relaxed_by_dft": {"cubic_cell_side_angstrom": 10.264, "positions_angstrom": {"N": [[7.097, 5.883, 0.974], [1.62, 5.613, 8.005], [4.13, 3.842, 8.144], [6.568, 3.257, 3.104], [5.706, 7.617, 2.877], [0.049, 4.423, 10.046], [0.015, 0.636, 1.775]], "O": [[6.927, 7.515, 8.854], [4.11, 8.73, 5.669], [9.122, 3.827, 7.646], [8.256, 4.103, 5.278], [7.687, 0.539, 0.788], [1.171, 6.745, 2.515], [1.184, 7.354, 5.285], [9.369, 8.863, 4.953], [0.559, 7.183, 10.005], [9.803, 9.706, 9.821], [5.719, 4.966, 4.955], [9.122, 2.065, 9.703], [3.859, 3.049, 3.699], [1.062, 2.476, 8.211], [4.783, 6.655, 9.863], [6.106, 0.032, 4.885], [2.388, 5.364, 0.455], [2.59, 3.929, 6.109], [1.086, 9.815, 6.362], [3.782, 1.238, 5.736], [3.308, 6.388, 3.831], [9.196, 3.018, 2.352], [2.788, 8.924, 1.234], [2.923, 0.952, 0.119], [9.156, 7.047, 7.337], [4.86, 1.081, 2.405], [8.056, 9.385, 7.515], [6.609, 4.875, 8.917], [8.655, 1.635, 6.427], [7.788, 5.813, 3.487], [6.478, 3.142, 6.907], [6.227, 2.386, 9.348], [6.562, 7.499, 6.313], [1.98, 2.853, 1.738], [5.302, 10.137, 7.404], [8.256, 8.136, 2.14], [2.686, 8.969, 8.821], [8.32, 0.803, 3.658], [1.41, 9.369, 3.632], [4.872, 3.448, 1.157], [0.583, 1.797, 4.167], [0.886, 5.048, 4.338], [4.968, 9.472, 9.998], [3.962, 6.196, 6.745]], "Sc": [[5.045, 6.997, 4.868], [4.452, 3.359, 5.498], [8.074, 10.23, 5.524]], "Si": [[8.092, 3.104, 6.56], [9.293, 0.721, 0.42], [7.704, 7.786, 7.4], [10.073, 3.195, 8.94], [1.709, 6.413, 4.015], [7.184, 6.896, 2.348], [5.028, 2.718, 2.62], [0.705, 8.958, 5.011], [9.626, 1.582, 3.066], [3.074, 4.964, 7.348], [7.052, 4.498, 4.124], [1.146, 5.691, 9.658], [6.356, 6.254, 9.803], [3.354, 9.691, 10.145], [4.788, 10.195, 5.858], [5.757, 3.589, 8.366]], "Y": [[3.078, 3.136, 10.17], [6.571, 9.915, 2.624], [7.335, 3.571, 0.941], [3.737, 6.93, 1.617], [2.368, 0.88, 2.454], [6.654, 0.248, 9.056], [0.145, 8.499, 1.64], [4.525, 7.995, 7.92], [0.643, 4.37, 2.098], [0.487, 8.589, 8.279], [1.582, 1.754, 6.161], [10.264, 5.468, 6.318]]}}, "run_times": ["a learned potential's quench at 7 K/ps in LAMMPS, 4 melts to a run, 4 runs (399 atoms): 4,405 to 4,557 s each on 4 vCPUs (AMD EPYC).", "a learned potential's quench of 6 small cells in LAMMPS (82 atoms): 263 s on 4 vCPUs (AMD EPYC).", "r²SCAN relaxation, 6 runs (79 to 82 atoms): 27 to 159 s each on 16 vCPUs (AMD EPYC).", "r²SCAN single point, 6 runs (79 to 82 atoms): 6 to 16 s each on 16 vCPUs (AMD EPYC, Intel Xeon).", "HSE06 single point, 6 runs (79 to 82 atoms): 13 to 26 s each on 16 vCPUs (AMD EPYC)."]}